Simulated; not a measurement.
{"series": "Selective deposition: each precursor on a layer of toluidine [p-toluidine] on bare Cu(111)", "what_changes": "the precursor", "about": "These values are gathered from the members' own records, and the series may have further members that aren't given here. A pair of members is compared in the methods that have both. The methods disagree on it if two put it in opposite orders, each by more than any stated margin, and it's otherwise too close to tell if one is within that margin. Signs are counted likewise. A percentage is null where the mean size is within the margin. Agreement between methods doesn't show that they're right.", "quantities": [{"quantity": "the whole precursor's adsorption energy on the full layer, in eV", "methods_and_checks": ["Plane-wave PAW DFT on slabs in the DFT code. Learned potentials proposed the structures, r²SCAN+rVV10 converged them, and any other method is a single point on those. Energies have no zero-point terms. Each member has the fastest of its searched reactions, by transition-state theory at 250 °C and 10 Pa, so the sort can change along the series. A product can fall back until its by-product leaves, or until a further step uses it up, which is assumed to take a second. An H atom that splits off an arriving molecule on a metal is assumed not to return. The layer is one packing in a small periodic cell, on an ideal slab, and a missing molecule repeats in every cell. A real layer has a range of gaps, and boundaries and dirt, and can spread aside to make room. A co-reactant can also change it, as by hydrolysing a silane's remaining ligands. So these numbers don't say whether a real film grows. No barrier in a layer has been checked against a measurement. Forty cases on layers were searched again, from another seed and with twice the effort. In r²SCAN+rVV10, 76 bound states moved by 0.06 eV on average (5% of the binding), and three were lower by 0.2 to 0.9 eV. 126 reactions' tops moved by 0.15 eV (13% of their mean distance from the gas's level): 12 were lower by 0.2 to 1.3 eV, and 14 higher by 0.2 to 1.0. So the fastest rate at 250 °C moved over a hundredfold on 17 of 75 faces. Both searches share their potentials and their rules for sites, and can miss the same path. These are calculated steps on ideal slabs, and no forecast of whether or where a film grows, even where the methods agree. A rule that we built on such steps called 22 of 50 published cases of selective deposition rightly (44%), where always saying “no selectivity” gets 25."], "members": [{"member": "HfCl₄ [hafnium tetrachloride]", "r²SCAN+rVV10": -0.35, "rev-vdW-DF2": -0.31, "optB88-vdW": -0.47}, {"member": "Ru(EtCp)₂ [bis(ethylcyclopentadienyl)ruthenium]", "r²SCAN+rVV10": -0.63, "rev-vdW-DF2": -0.56, "optB88-vdW": -0.82}, {"member": "Ru(tmm)(CO)₃ [tricarbonyl(trimethylenemethane)ruthenium]", "r²SCAN+rVV10": -0.43, "rev-vdW-DF2": -0.36, "optB88-vdW": -0.56}], "agreement": {"margin": 0.1, "all methods": {"on_each_member's_sign": {"agree": 3, "disagree": 0}, "on_each_pair's_order": {"agree": 2, "disagree": 0, "too_close_to_tell": 1}}, "rev-vdW-DF2 against r²SCAN+rVV10": {"on_each_member's_sign": {"agree": 3, "disagree": 0}, "on_each_pair's_order": {"agree": 2, "disagree": 0, "too_close_to_tell": 1}, "mean_difference": 0.06, "mean_absolute_difference_as_percent_of_the_mean_size": 12.8, "mean_absolute_difference_in_changes_between_members_as_percent_of_their_mean_size": 10.7}, "optB88-vdW against r²SCAN+rVV10": {"on_each_member's_sign": {"agree": 3, "disagree": 0}, "on_each_pair's_order": {"agree": 2, "disagree": 0, "too_close_to_tell": 1}, "mean_difference": -0.147, "mean_absolute_difference_as_percent_of_the_mean_size": 31.2, "mean_absolute_difference_in_changes_between_members_as_percent_of_their_mean_size": 25.0}}}, {"quantity": "the energy of the fastest reaction's top on the full layer, from the reactants, in eV", "methods_and_checks": ["Plane-wave PAW DFT on slabs in the DFT code. Learned potentials proposed the structures, r²SCAN+rVV10 converged them, and any other method is a single point on those. Energies have no zero-point terms. Each member has the fastest of its searched reactions, by transition-state theory at 250 °C and 10 Pa, so the sort can change along the series. A product can fall back until its by-product leaves, or until a further step uses it up, which is assumed to take a second. An H atom that splits off an arriving molecule on a metal is assumed not to return. The layer is one packing in a small periodic cell, on an ideal slab, and a missing molecule repeats in every cell. A real layer has a range of gaps, and boundaries and dirt, and can spread aside to make room. A co-reactant can also change it, as by hydrolysing a silane's remaining ligands. So these numbers don't say whether a real film grows. No barrier in a layer has been checked against a measurement. Forty cases on layers were searched again, from another seed and with twice the effort. In r²SCAN+rVV10, 76 bound states moved by 0.06 eV on average (5% of the binding), and three were lower by 0.2 to 0.9 eV. 126 reactions' tops moved by 0.15 eV (13% of their mean distance from the gas's level): 12 were lower by 0.2 to 1.3 eV, and 14 higher by 0.2 to 1.0. So the fastest rate at 250 °C moved over a hundredfold on 17 of 75 faces. Both searches share their potentials and their rules for sites, and can miss the same path. These are calculated steps on ideal slabs, and no forecast of whether or where a film grows, even where the methods agree. A rule that we built on such steps called 22 of 50 published cases of selective deposition rightly (44%), where always saying “no selectivity” gets 25."], "members": [{"member": "HfCl₄ [hafnium tetrachloride]", "note": "[C₇H₈N]* + HfCl₄ → Cl* + [C₇H₈N]HfCl₃, where the inhibitor's group is in square brackets. Its top is a constrained structure, and no saddle.", "r²SCAN+rVV10": 0.39, "rev-vdW-DF2": 0.31, "optB88-vdW": 0.02}, {"member": "Ru(EtCp)₂ [bis(ethylcyclopentadienyl)ruthenium]", "note": "Ru(EtCp)₂ → C₁₄H₁₇Ru* + H*, by C–H scission.", "r²SCAN+rVV10": 2.07, "rev-vdW-DF2": 2.16, "optB88-vdW": 1.87}, {"member": "Ru(tmm)(CO)₃ [tricarbonyl(trimethylenemethane)ruthenium]", "note": "Ru(tmm)(CO)₃ → Ru(tmm)(CO)₂* + CO*. Somewhere on its path inhibitors have moved across the face, with no barrier calculated for that.", "r²SCAN+rVV10": 1.68, "rev-vdW-DF2": 1.7, "optB88-vdW": 1.29}], "agreement": {"margin": 0.1, "all methods": {"on_each_member's_sign": {"agree": 2, "disagree": 0, "too_close_to_tell": 1}, "on_each_pair's_order": {"agree": 3, "disagree": 0}}, "rev-vdW-DF2 against r²SCAN+rVV10": {"on_each_member's_sign": {"agree": 3, "disagree": 0}, "on_each_pair's_order": {"agree": 3, "disagree": 0}, "mean_difference": 0.01, "mean_absolute_difference_as_percent_of_the_mean_size": 4.6, "mean_absolute_difference_in_changes_between_members_as_percent_of_their_mean_size": 10.1}, "optB88-vdW against r²SCAN+rVV10": {"on_each_member's_sign": {"agree": 2, "disagree": 0, "too_close_to_tell": 1}, "on_each_pair's_order": {"agree": 3, "disagree": 0}, "mean_difference": -0.32, "mean_absolute_difference_as_percent_of_the_mean_size": 23.2, "mean_absolute_difference_in_changes_between_members_as_percent_of_their_mean_size": 11.3}}}, {"quantity": "the whole precursor's adsorption energy on the layer with one molecule missing, in eV", "methods_and_checks": ["Plane-wave PAW DFT on slabs in the DFT code. Learned potentials proposed the structures, r²SCAN+rVV10 converged them, and any other method is a single point on those. Energies have no zero-point terms. Each member has the fastest of its searched reactions, by transition-state theory at 250 °C and 10 Pa, so the sort can change along the series. A product can fall back until its by-product leaves, or until a further step uses it up, which is assumed to take a second. An H atom that splits off an arriving molecule on a metal is assumed not to return. The layer is one packing in a small periodic cell, on an ideal slab, and a missing molecule repeats in every cell. A real layer has a range of gaps, and boundaries and dirt, and can spread aside to make room. A co-reactant can also change it, as by hydrolysing a silane's remaining ligands. So these numbers don't say whether a real film grows. No barrier in a layer has been checked against a measurement. Forty cases on layers were searched again, from another seed and with twice the effort. In r²SCAN+rVV10, 76 bound states moved by 0.06 eV on average (5% of the binding), and three were lower by 0.2 to 0.9 eV. 126 reactions' tops moved by 0.15 eV (13% of their mean distance from the gas's level): 12 were lower by 0.2 to 1.3 eV, and 14 higher by 0.2 to 1.0. So the fastest rate at 250 °C moved over a hundredfold on 17 of 75 faces. Both searches share their potentials and their rules for sites, and can miss the same path. These are calculated steps on ideal slabs, and no forecast of whether or where a film grows, even where the methods agree. A rule that we built on such steps called 22 of 50 published cases of selective deposition rightly (44%), where always saying “no selectivity” gets 25."], "members": [{"member": "HfCl₄ [hafnium tetrachloride]", "note": "It binds more strongly beyond a barrier to its entry.", "r²SCAN+rVV10": -0.55, "rev-vdW-DF2": -0.44, "optB88-vdW": -0.64}, {"member": "Ru(EtCp)₂ [bis(ethylcyclopentadienyl)ruthenium]", "r²SCAN+rVV10": -0.82, "rev-vdW-DF2": -0.72, "optB88-vdW": -1.02}, {"member": "Ru(tmm)(CO)₃ [tricarbonyl(trimethylenemethane)ruthenium]", "r²SCAN+rVV10": -0.63, "rev-vdW-DF2": -0.54, "optB88-vdW": -0.79}], "agreement": {"margin": 0.1, "all methods": {"on_each_member's_sign": {"agree": 3, "disagree": 0}, "on_each_pair's_order": {"agree": 2, "disagree": 0, "too_close_to_tell": 1}}, "rev-vdW-DF2 against r²SCAN+rVV10": {"on_each_member's_sign": {"agree": 3, "disagree": 0}, "on_each_pair's_order": {"agree": 2, "disagree": 0, "too_close_to_tell": 1}, "mean_difference": 0.1, "mean_absolute_difference_as_percent_of_the_mean_size": 15.0, "mean_absolute_difference_in_changes_between_members_as_percent_of_their_mean_size": 7.4}, "optB88-vdW against r²SCAN+rVV10": {"on_each_member's_sign": {"agree": 3, "disagree": 0}, "on_each_pair's_order": {"agree": 2, "disagree": 0, "too_close_to_tell": 1}, "mean_difference": -0.15, "mean_absolute_difference_as_percent_of_the_mean_size": 22.5, "mean_absolute_difference_in_changes_between_members_as_percent_of_their_mean_size": 40.7}}}, {"quantity": "the energy of the fastest reaction's top on the layer with one molecule missing, from the reactants, in eV", "methods_and_checks": ["Plane-wave PAW DFT on slabs in the DFT code. Learned potentials proposed the structures, r²SCAN+rVV10 converged them, and any other method is a single point on those. Energies have no zero-point terms. Each member has the fastest of its searched reactions, by transition-state theory at 250 °C and 10 Pa, so the sort can change along the series. A product can fall back until its by-product leaves, or until a further step uses it up, which is assumed to take a second. An H atom that splits off an arriving molecule on a metal is assumed not to return. The layer is one packing in a small periodic cell, on an ideal slab, and a missing molecule repeats in every cell. A real layer has a range of gaps, and boundaries and dirt, and can spread aside to make room. A co-reactant can also change it, as by hydrolysing a silane's remaining ligands. So these numbers don't say whether a real film grows. No barrier in a layer has been checked against a measurement. Forty cases on layers were searched again, from another seed and with twice the effort. In r²SCAN+rVV10, 76 bound states moved by 0.06 eV on average (5% of the binding), and three were lower by 0.2 to 0.9 eV. 126 reactions' tops moved by 0.15 eV (13% of their mean distance from the gas's level): 12 were lower by 0.2 to 1.3 eV, and 14 higher by 0.2 to 1.0. So the fastest rate at 250 °C moved over a hundredfold on 17 of 75 faces. Both searches share their potentials and their rules for sites, and can miss the same path. These are calculated steps on ideal slabs, and no forecast of whether or where a film grows, even where the methods agree. A rule that we built on such steps called 22 of 50 published cases of selective deposition rightly (44%), where always saying “no selectivity” gets 25."], "members": [{"member": "HfCl₄ [hafnium tetrachloride]", "note": "HfCl₄ → HfCl₄*, between the inhibitors. Its top is a constrained structure, and no saddle. Somewhere on its path inhibitors have moved across the face, with no barrier calculated for that.", "r²SCAN+rVV10": -0.08, "rev-vdW-DF2": 0.25, "optB88-vdW": 0.06}, {"member": "Ru(EtCp)₂ [bis(ethylcyclopentadienyl)ruthenium]", "note": "Ru(EtCp)₂ → C₁₄H₁₇Ru* + H*, by C–H scission. Somewhere on its path inhibitors have moved across the face, with no barrier calculated for that.", "r²SCAN+rVV10": 0.45, "rev-vdW-DF2": 0.53, "optB88-vdW": 0.13}, {"member": "Ru(tmm)(CO)₃ [tricarbonyl(trimethylenemethane)ruthenium]", "note": "Ru(tmm)(CO)₃ → Ru(tmm)(CO)₂* + CO*. Its top is a constrained structure, and no saddle. Somewhere on its path inhibitors have moved across the face, with no barrier calculated for that.", "r²SCAN+rVV10": -0.09, "rev-vdW-DF2": 0.16, "optB88-vdW": -0.05}], "agreement": {"margin": 0.1, "all methods": {"on_each_member's_sign": {"agree": 1, "disagree": 0, "too_close_to_tell": 2}, "on_each_pair's_order": {"agree": 1, "disagree": 0, "too_close_to_tell": 2}}, "rev-vdW-DF2 against r²SCAN+rVV10": {"on_each_member's_sign": {"agree": 1, "disagree": 0, "too_close_to_tell": 2}, "on_each_pair's_order": {"agree": 2, "disagree": 0, "too_close_to_tell": 1}, "mean_difference": 0.22, "mean_absolute_difference_as_percent_of_the_mean_size": 106.5, "mean_absolute_difference_in_changes_between_members_as_percent_of_their_mean_size": 46.3}, "optB88-vdW against r²SCAN+rVV10": {"on_each_member's_sign": {"agree": 1, "disagree": 0, "too_close_to_tell": 2}, "on_each_pair's_order": {"agree": 1, "disagree": 0, "too_close_to_tell": 2}, "mean_difference": -0.0467, "mean_absolute_difference_as_percent_of_the_mean_size": 80.6, "mean_absolute_difference_in_changes_between_members_as_percent_of_their_mean_size": 85.2}}}]}